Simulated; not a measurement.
{"material": "I222 Ag₂BaSnS₄(001) on F-43m BAs(110)", "family": "junctions of semiconductors and insulators", "design": {"substrate": "BAs", "film": "Ag2BaSnS4", "fit": 1}, "method": "One abrupt interface between two stoichiometric slabs in vacuum, at 0 K, with the film strained to the substrate. Indices are on the axes of each space group's standard setting. Each crystal was relaxed beforehand in r²SCAN+rVV10 in VASP. The learned potential PET-MAD ranked its faces and endings, and with D3 chose the arrangement, and but for magnetic metals and some other magnets set the film's thinning and inner displacements and each slab's far face, which DFT holds as they are. r²SCAN+rVV10 in our DFT code (PAW, 480 eV, dipole correction) relaxed up to 6 Å on each side of the interface, and the same atoms of each slab alone, for up to three pairs of endings. The values are those of the pair with the highest work of separation less the cost of its two cuts, which is the potential's less what the bare slabs gain in DFT. Band edges are those of the unstrained bulk crystals in HSE06, plus any spin–orbit shift from r²SCAN in VASP, lined up by the atoms' potentials in each slab's middle, and followed to the interface along any field there.", "check_against_measurements": {"summary": "The valence offsets were compared with published measurements on 103 pairs, whatever face was measured, and the conduction offsets on 40, many of them derived from measured gaps. They were 0.91 and 0.93 eV off (root mean square). Half of the valence offsets were within 0.38 eV, but 19 missed by over 1 eV, and the worst by 3.9 eV. Sorted afterwards, those with a face that is said to be made neutral by a partly filled plane, or with a warning of a field, did no better than predicting no change, and those with a gap of over 6 eV were about 1.2 eV off. The work and the dipole are unchecked. About a fifth of the library was added after this comparison: most of its magnets, ordered alloys and semimetals, every crystal of over 24 atoms, and those with Pr, Nd or a noble gas.", "properties": {"valence offset": {"bar": "missed, with a mean error in a change of 0.92 eV, against a bar of 0.35 and 1.76 for predicting no change", "least_change_taken_as_resolved": "0.95 eV"}, "conduction offset": {"bar": "missed, with a mean error in a change of 0.70 eV, against a bar of 0.35 and 1.42 for predicting no change", "least_change_taken_as_resolved": "0.95 eV"}}}, "known_limit": "Our DFT code often warns that a k-mesh, which is shifted off Γ, lacks the crystal's symmetry. For 107 bulk crystals with that warning, the HSE06 gaps were within 0.1 eV of VASP's. Its effect on the slabs is untested.", "warnings": ["Nothing tests how far the two crystals would react in time, or whether this interface could be grown. Other faces, endings or oxygen contents can give very different values."], "caution": "Some of these results are doubtful; see the notes after them.", "substrate": {"formula": "BAs", "space_group": "F-43m", "lattice_lengths_A": [4.78, 4.78, 4.78], "face": "(110)", "cells_in_the_ending": 1, "outer_planes_before_relaxing": "BAs, BAs at 1.7 Å", "on_the_relaxed_bare_face": "each element's outermost atom lies at a depth of 0.0 Å for As and 0.5 Å for B", "hse06_gap_eV": 1.75, "r2scan_rvv10_gap_without_spin_orbit_coupling_eV": 1.34, "spin_orbit_coupling_included": true, "bare_ionisation_energy_eV": 5.45, "bare_electron_affinity_eV": 3.69}, "film": {"formula": "Ag2BaSnS4", "space_group": "I222", "lattice_lengths_A": [6.845, 7.15, 8.089], "face": "(001)", "cells_in_the_ending": 1, "outer_planes_before_relaxing": "AgS₂, BaSn at 1.5 Å, AgS₂ at 3.0 Å", "on_the_relaxed_bare_face": "each element's outermost atom lies at a depth of 0.0 Å for S, 0.1 Å for Ag, 1.3 Å for Sn and 1.5 Å for Ba", "note": "The lattice lengths are the unstrained crystal's, and the bare levels the strained film's.", "hse06_gap_eV": 1.32, "r2scan_rvv10_gap_without_spin_orbit_coupling_eV": 0.72, "spin_orbit_coupling_included": true, "bare_ionisation_energy_eV": 5.17, "bare_electron_affinity_eV": 3.85}, "fit": "2 cells of Ag₂BaSnS₄(001) on 6 of BAs(110), with [100] along [1-10], in 97.0 Å² and 264 atoms; the film is strained by +0.3% and −1.2% in the plane and +0.7% along its normal", "values": {"valence_offset_eV": -0.14, "conduction_offset_eV": -0.57, "work_of_separation_J_per_m2": 0.8, "shortest_distance_across_A": 1.89, "interface_dipole_eV": -0.42, "alignment": "between types I and II, as the two valence edges are nearly level"}, "standard_errors": {}, "definitions": {"valence_offset_eV": "The film's valence edge less the substrate's.", "conduction_offset_eV": "The film's conduction edge less the substrate's.", "work_of_separation_J_per_m2": "The energy to part the interface into two relaxed slabs, with the film still strained.", "shortest_distance_across_A": "The shortest distance between an atom of the substrate and one of the film.", "interface_dipole_eV": "How far joining raises the film's levels against the substrate's, from where a common vacuum level puts them."}, "search": ["the learned potential PET-MAD, with D3's dispersion, relaxed 32 placings, and has a work of separation of 0.78 J/m² for this one", "BAs ends, before relaxing and in one cell of its face, in BAs, BAs at 1.7 Å", "Ag₂BaSnS₄ ends, before relaxing and in one cell of its face, in AgS₂, BaSn at 1.5 Å, AgS₂ at 3.0 Å", "Ag₂BaSnS₄ is chiral, and the search may have laid it in either hand"], "other_endings": [], "bonding": "shortest distance across 1.89 Å (S–B, the film's atom first); contacts within 1.17 times their covalent radii and 0.7 Å of both atoms' shortest: S–B 3.1 per nm² at 1.89–1.96 Å, Ag–B 1.0 per nm² at 2.22 Å, S–As 1.0 per nm² at 2.25 Å, Ag–As 2.1 per nm² at 2.56–2.82 Å, Sn–As 1.0 per nm² at 2.66 Å, Ba–As 2.1 per nm² at 3.25–3.27 Å", "structure": {"cell_A": [[6.761, 0.0, 0.0], [0.0, 14.341, 0.0], [0.0, 0.0, 60.48]], "symbols": "B As B As B As B As B As B As B As B As B As B As B As B As B As B As B As B As B As B As B As B As B As B As B As B As B As B As B As B As B As B As B As B As B As B As B As B As B As B As B As B As B As B As B As B As B As B As B As B As B As B As B As B As B As B As B As B As B As B As B As B As B As B As B As B As B As B As B As B As B As B As B As B As B As B As B As B As B As B As B As B As B As B As B As B As Ag S S Ba Sn S S Ag Ag S S Ba Sn S S Ag Ag S S Ba Sn S S Ag Ag S S Ba Sn S S Ag Ag S S Ba Sn S S Ag Ag S S Ba Sn S S Ag Ag S S Ba Sn S S Ag Ag S S Ba Sn S S Ag Ag S S Ba Sn S S Ag Ag S S Ba Sn S S Ag Ag S S Ba Sn S S Ag Ag S S Ba Sn S S Ag", "substrate_atoms": 168, "positions_from_the_learned_potential_A": [[1.69, 2.12, 7.32], [6.76, 1.12, 6.8], [6.76, 4.78, 8.62], [1.69, 3.61, 8.64], [1.69, 2.38, 10.34], [0.0, 1.19, 10.32], [0.0, 0.0, 12.02], [1.69, 3.59, 12.02], [1.69, 2.39, 13.71], [0.0, 1.2, 13.71], [0.0, 0.0, 15.4], [1.69, 3.59, 15.4], [1.69, 2.39, 17.09], [0.0, 1.2, 17.09], [0.0, 4.78, 18.78], [1.69, 3.59, 18.78], [1.69, 2.39, 20.47], [0.0, 1.2, 20.47], [0.0, 0.0, 22.16], [1.69, 3.59, 22.16], [1.69, 2.39, 23.85], [0.0, 1.2, 23.85], [0.0, 0.01, 25.57], [1.68, 3.59, 25.53], [1.66, 2.42, 27.23], [6.75, 1.22, 27.3], [6.73, 14.25, 28.95], [1.68, 3.53, 28.95], [1.69, 6.9, 7.32], [6.76, 5.9, 6.8], [6.76, 9.56, 8.62], [1.69, 8.39, 8.64], [1.69, 7.16, 10.34], [0.0, 5.97, 10.32], [0.0, 4.78, 12.02], [1.69, 8.37, 12.02], [1.69, 7.17, 13.71], [0.0, 5.98, 13.71], [0.0, 4.78, 15.4], [1.69, 8.37, 15.4], [1.69, 7.17, 17.09], [0.0, 5.98, 17.09], [0.0, 9.56, 18.78], [1.69, 8.37, 18.78], [1.69, 7.17, 20.47], [0.0, 5.98, 20.47], [0.0, 4.78, 22.16], [1.69, 8.37, 22.16], [1.69, 7.17, 23.85], [0.0, 5.98, 23.85], [0.0, 4.79, 25.55], [1.69, 8.36, 25.51], [1.7, 7.18, 27.18], [0.01, 5.99, 27.23], [0.04, 4.8, 28.94], [1.8, 8.31, 28.91], [1.69, 11.68, 7.32], [6.76, 10.68, 6.8], [6.76, 14.34, 8.62], [1.69, 13.17, 8.64], [1.69, 11.94, 10.34], [0.0, 10.75, 10.32], [0.0, 9.56, 12.02], [1.69, 13.15, 12.02], [1.69, 11.95, 13.71], [0.0, 10.76, 13.71], [0.0, 9.56, 15.4], [1.69, 13.15, 15.4], [1.69, 11.95, 17.09], [0.0, 10.76, 17.09], [0.0, 14.34, 18.78], [1.69, 13.15, 18.78], [1.69, 11.95, 20.47], [0.0, 10.76, 20.47], [0.0, 9.56, 22.16], [1.69, 13.15, 22.16], [1.69, 11.95, 23.85], [0.0, 10.76, 23.85], [0.0, 9.54, 25.51], [1.69, 13.14, 25.52], [1.72, 11.91, 27.16], [0.03, 10.73, 27.22], [0.03, 9.26, 28.61], [1.65, 13.08, 28.86], [5.07, 2.12, 7.32], [3.38, 1.12, 6.8], [3.38, 4.78, 8.62], [5.07, 3.61, 8.64], [5.07, 2.38, 10.34], [3.38, 1.19, 10.32], [3.38, 0.0, 12.02], [5.07, 3.59, 12.02], [5.07, 2.39, 13.71], [3.38, 1.2, 13.71], [3.38, 0.0, 15.4], [5.07, 3.59, 15.4], [5.07, 2.39, 17.09], [3.38, 1.2, 17.09], [3.38, 4.78, 18.78], [5.07, 3.59, 18.78], [5.07, 2.39, 20.47], [3.38, 1.2, 20.47], [3.38, 0.0, 22.16], [5.07, 3.59, 22.16], [5.07, 2.39, 23.85], [3.38, 1.2, 23.85], [3.38, 14.34, 25.52], [5.07, 3.6, 25.53], [5.07, 2.39, 27.24], [3.35, 1.26, 27.21], [3.29, 14.11, 28.51], [5.01, 3.71, 28.83], [5.07, 6.9, 7.32], [3.38, 5.9, 6.8], [3.38, 9.56, 8.62], [5.07, 8.39, 8.64], [5.07, 7.16, 10.34], [3.38, 5.97, 10.32], [3.38, 4.78, 12.02], [5.07, 8.37, 12.02], [5.07, 7.17, 13.71], [3.38, 5.98, 13.71], [3.38, 4.78, 15.4], [5.07, 8.37, 15.4], [5.07, 7.17, 17.09], [3.38, 5.98, 17.09], [3.38, 9.56, 18.78], [5.07, 8.37, 18.78], [5.07, 7.17, 20.47], [3.38, 5.98, 20.47], [3.38, 4.78, 22.16], [5.07, 8.37, 22.16], [5.07, 7.17, 23.85], [3.38, 5.98, 23.85], [3.38, 4.78, 25.52], [5.08, 8.36, 25.53], [5.09, 7.18, 27.23], [3.39, 6.01, 27.18], [3.28, 4.79, 28.79], [5.09, 8.3, 29.03], [5.07, 11.68, 7.32], [3.38, 10.68, 6.8], [3.38, 14.34, 8.62], [5.07, 13.17, 8.64], [5.07, 11.94, 10.34], [3.38, 10.75, 10.32], [3.38, 9.56, 12.02], [5.07, 13.15, 12.02], [5.07, 11.95, 13.71], [3.38, 10.76, 13.71], [3.38, 9.56, 15.4], [5.07, 13.15, 15.4], [5.07, 11.95, 17.09], [3.38, 10.76, 17.09], [3.38, 14.34, 18.78], [5.07, 13.15, 18.78], [5.07, 11.95, 20.47], [3.38, 10.76, 20.47], [3.38, 9.56, 22.16], [5.07, 13.15, 22.16], [5.07, 11.95, 23.85], [3.38, 10.76, 23.85], [3.38, 9.54, 25.53], [5.08, 13.15, 25.53], [5.06, 11.86, 27.16], [3.39, 10.72, 27.23], [3.45, 9.59, 28.95], [5.02, 13.13, 28.74], [4.76, 9.09, 53.64], [2.86, 7.67, 53.68], [6.66, 3.33, 53.68], [4.75, 5.5, 52.16], [1.38, 1.91, 52.42], [2.71, 3.32, 50.95], [0.04, 7.68, 50.96], [4.76, 9.09, 50.67], [1.38, 5.5, 49.78], [6.12, 4.08, 49.59], [3.39, 6.92, 49.59], [1.38, 9.08, 48.22], [4.76, 5.5, 48.22], [6.13, 6.9, 46.84], [3.39, 4.08, 46.84], [1.38, 5.5, 46.69], [4.76, 9.08, 45.68], [2.75, 7.67, 45.53], [0.01, 3.32, 45.53], [4.76, 5.49, 44.15], [1.38, 9.08, 44.15], [2.75, 3.32, 42.77], [0.01, 7.67, 42.77], [4.76, 9.08, 42.62], [1.38, 5.49, 41.61], [6.13, 4.09, 41.46], [3.39, 6.9, 41.46], [1.38, 9.08, 40.08], [4.76, 5.5, 40.08], [6.13, 6.9, 38.7], [3.39, 4.08, 38.7], [1.38, 5.5, 38.55], [4.76, 1.91, 37.54], [2.75, 7.67, 37.39], [0.01, 3.32, 37.39], [4.76, 5.49, 36.01], [1.38, 9.08, 36.01], [2.91, 3.23, 34.71], [6.64, 7.69, 34.75], [4.64, 9.07, 34.32], [1.52, 5.51, 33.79], [6.24, 4.09, 33.7], [3.48, 6.84, 33.09], [0.97, 8.61, 32.04], [4.93, 4.98, 31.81], [0.21, 5.69, 30.6], [4.86, 2.66, 30.82], [3.02, 6.27, 30.46], [4.76, 1.92, 53.64], [2.86, 0.5, 53.68], [6.66, 10.51, 53.68], [4.75, 12.67, 52.16], [1.38, 9.08, 52.42], [2.71, 10.49, 50.95], [0.04, 0.5, 50.96], [4.76, 1.92, 50.67], [1.38, 12.67, 49.78], [6.12, 11.25, 49.59], [3.39, 14.09, 49.59], [1.38, 1.91, 48.22], [4.76, 12.67, 48.22], [6.13, 14.07, 46.84], [3.39, 11.25, 46.84], [1.38, 12.67, 46.69], [4.76, 1.91, 45.68], [2.75, 0.5, 45.53], [0.01, 10.49, 45.53], [4.76, 12.67, 44.15], [1.38, 1.91, 44.15], [2.75, 10.49, 42.77], [0.01, 0.5, 42.77], [4.76, 1.91, 42.62], [1.38, 12.66, 41.61], [6.13, 11.26, 41.46], [3.39, 14.07, 41.46], [1.38, 1.91, 40.08], [4.76, 12.67, 40.08], [6.13, 14.07, 38.7], [3.39, 11.25, 38.7], [1.38, 12.67, 38.55], [4.76, 9.08, 37.54], [2.75, 0.5, 37.39], [0.01, 10.49, 37.39], [4.76, 12.67, 36.01], [1.38, 1.91, 36.01], [2.68, 10.51, 34.57], [0.11, 0.4, 34.64], [4.77, 1.65, 34.17], [1.47, 12.77, 33.72], [6.3, 11.28, 32.82], [3.53, 13.91, 32.83], [1.62, 2.25, 32.0], [4.83, 12.52, 31.31], [6.62, 0.19, 30.81], [3.4, 10.29, 30.75], [1.35, 11.81, 31.04]], "relaxed_positions_A": [[1.69, 2.12, 7.32], [6.76, 1.12, 6.8], [6.76, 4.78, 8.62], [1.69, 3.61, 8.64], [1.69, 2.38, 10.34], [0.0, 1.19, 10.32], [0.0, 0.0, 12.02], [1.69, 3.59, 12.02], [1.69, 2.39, 13.71], [0.0, 1.2, 13.71], [0.0, 0.0, 15.4], [1.69, 3.59, 15.4], [1.69, 2.39, 17.09], [0.0, 1.2, 17.09], [0.0, 4.78, 18.78], [1.69, 3.59, 18.78], [1.69, 2.39, 20.47], [0.0, 1.2, 20.47], [0.0, 0.0, 22.16], [1.69, 3.59, 22.16], [1.69, 2.39, 23.85], [0.0, 1.2, 23.85], [-0.0, 0.02, 25.58], [1.68, 3.59, 25.54], [1.66, 2.43, 27.24], [6.74, 1.22, 27.32], [6.73, 14.25, 28.98], [1.69, 3.53, 29.0], [1.69, 6.9, 7.32], [6.76, 5.9, 6.8], [6.76, 9.56, 8.62], [1.69, 8.39, 8.64], [1.69, 7.16, 10.34], [0.0, 5.97, 10.32], [0.0, 4.78, 12.02], [1.69, 8.37, 12.02], [1.69, 7.17, 13.71], [0.0, 5.98, 13.71], [0.0, 4.78, 15.4], [1.69, 8.37, 15.4], [1.69, 7.17, 17.09], [0.0, 5.98, 17.09], [0.0, 9.56, 18.78], [1.69, 8.37, 18.78], [1.69, 7.17, 20.47], [0.0, 5.98, 20.47], [0.0, 4.78, 22.16], [1.69, 8.37, 22.16], [1.69, 7.17, 23.85], [0.0, 5.98, 23.85], [0.0, 4.79, 25.55], [1.69, 8.36, 25.52], [1.7, 7.16, 27.18], [0.01, 5.98, 27.25], [0.04, 4.79, 28.96], [1.82, 8.29, 28.94], [1.69, 11.68, 7.32], [6.76, 10.68, 6.8], [6.76, 14.34, 8.62], [1.69, 13.17, 8.64], [1.69, 11.94, 10.34], [0.0, 10.75, 10.32], [0.0, 9.56, 12.02], [1.69, 13.15, 12.02], [1.69, 11.95, 13.71], [0.0, 10.76, 13.71], [0.0, 9.56, 15.4], [1.69, 13.15, 15.4], [1.69, 11.95, 17.09], [0.0, 10.76, 17.09], [0.0, 14.34, 18.78], [1.69, 13.15, 18.78], [1.69, 11.95, 20.47], [0.0, 10.76, 20.47], [0.0, 9.56, 22.16], [1.69, 13.15, 22.16], [1.69, 11.95, 23.85], [0.0, 10.76, 23.85], [0.01, 9.53, 25.5], [1.69, 13.15, 25.53], [1.72, 11.91, 27.16], [0.03, 10.73, 27.22], [0.04, 9.24, 28.59], [1.65, 13.07, 28.88], [5.07, 2.12, 7.32], [3.38, 1.12, 6.8], [3.38, 4.78, 8.62], [5.07, 3.61, 8.64], [5.07, 2.38, 10.34], [3.38, 1.19, 10.32], [3.38, 0.0, 12.02], [5.07, 3.59, 12.02], [5.07, 2.39, 13.71], [3.38, 1.2, 13.71], [3.38, 0.0, 15.4], [5.07, 3.59, 15.4], [5.07, 2.39, 17.09], [3.38, 1.2, 17.09], [3.38, 4.78, 18.78], [5.07, 3.59, 18.78], [5.07, 2.39, 20.47], [3.38, 1.2, 20.47], [3.38, 0.0, 22.16], [5.07, 3.59, 22.16], [5.07, 2.39, 23.85], [3.38, 1.2, 23.85], [3.38, 14.33, 25.53], [5.07, 3.6, 25.54], [5.06, 2.41, 27.25], [3.34, 1.26, 27.21], [3.3, 14.09, 28.49], [5.02, 3.71, 28.86], [5.07, 6.9, 7.32], [3.38, 5.9, 6.8], [3.38, 9.56, 8.62], [5.07, 8.39, 8.64], [5.07, 7.16, 10.34], [3.38, 5.97, 10.32], [3.38, 4.78, 12.02], [5.07, 8.37, 12.02], [5.07, 7.17, 13.71], [3.38, 5.98, 13.71], [3.38, 4.78, 15.4], [5.07, 8.37, 15.4], [5.07, 7.17, 17.09], [3.38, 5.98, 17.09], [3.38, 9.56, 18.78], [5.07, 8.37, 18.78], [5.07, 7.17, 20.47], [3.38, 5.98, 20.47], [3.38, 4.78, 22.16], [5.07, 8.37, 22.16], [5.07, 7.17, 23.85], [3.38, 5.98, 23.85], [3.38, 4.78, 25.52], [5.08, 8.36, 25.54], [5.1, 7.18, 27.23], [3.39, 5.99, 27.19], [3.3, 4.82, 28.84], [5.09, 8.3, 29.06], [5.07, 11.68, 7.32], [3.38, 10.68, 6.8], [3.38, 14.34, 8.62], [5.07, 13.17, 8.64], [5.07, 11.94, 10.34], [3.38, 10.75, 10.32], [3.38, 9.56, 12.02], [5.07, 13.15, 12.02], [5.07, 11.95, 13.71], [3.38, 10.76, 13.71], [3.38, 9.56, 15.4], [5.07, 13.15, 15.4], [5.07, 11.95, 17.09], [3.38, 10.76, 17.09], [3.38, 14.34, 18.78], [5.07, 13.15, 18.78], [5.07, 11.95, 20.47], [3.38, 10.76, 20.47], [3.38, 9.56, 22.16], [5.07, 13.15, 22.16], [5.07, 11.95, 23.85], [3.38, 10.76, 23.85], [3.39, 9.54, 25.53], [5.08, 13.15, 25.53], [5.07, 11.86, 27.15], [3.39, 10.72, 27.23], [3.45, 9.6, 28.95], [5.02, 13.11, 28.76], [4.69, 9.12, 53.64], [2.79, 7.71, 53.69], [6.59, 3.37, 53.69], [4.68, 5.54, 52.17], [1.3, 1.95, 52.43], [2.64, 3.35, 50.96], [-0.03, 7.71, 50.96], [4.69, 9.12, 50.68], [1.31, 5.53, 49.78], [6.05, 4.12, 49.6], [3.32, 6.95, 49.6], [1.31, 9.12, 48.23], [4.69, 5.53, 48.23], [6.06, 6.94, 46.85], [3.32, 4.12, 46.85], [1.31, 5.53, 46.7], [4.69, 9.12, 45.69], [2.68, 7.71, 45.54], [-0.06, 3.36, 45.54], [4.69, 5.53, 44.16], [1.31, 9.12, 44.16], [2.68, 3.36, 42.78], [-0.06, 7.71, 42.78], [4.69, 9.12, 42.63], [1.31, 5.53, 41.62], [6.06, 4.12, 41.47], [3.32, 6.94, 41.47], [1.31, 9.12, 40.09], [4.69, 5.53, 40.09], [6.06, 6.94, 38.71], [3.32, 4.12, 38.71], [1.31, 5.53, 38.56], [4.69, 1.94, 37.55], [2.68, 7.71, 37.4], [-0.06, 3.36, 37.4], [4.69, 5.53, 36.02], [1.31, 9.12, 36.02], [2.87, 3.23, 34.71], [6.59, 7.71, 34.76], [4.57, 9.07, 34.32], [1.45, 5.53, 33.75], [6.17, 4.12, 33.74], [3.41, 6.87, 33.12], [0.92, 8.64, 32.04], [4.87, 4.95, 31.83], [0.17, 5.71, 30.64], [4.84, 2.62, 30.82], [3.0, 6.27, 30.5], [4.69, 1.95, 53.64], [2.79, 0.54, 53.69], [6.59, 10.54, 53.69], [4.68, 12.71, 52.17], [1.3, 9.12, 52.43], [2.64, 10.52, 50.96], [-0.03, 0.54, 50.96], [4.69, 1.95, 50.68], [1.31, 12.7, 49.78], [6.05, 11.29, 49.6], [3.32, 14.12, 49.6], [1.31, 1.95, 48.23], [4.69, 12.7, 48.23], [6.06, 14.11, 46.85], [3.32, 11.29, 46.85], [1.31, 12.7, 46.7], [4.69, 1.94, 45.69], [2.68, 0.54, 45.54], [-0.06, 10.53, 45.54], [4.69, 12.7, 44.16], [1.31, 1.95, 44.16], [2.68, 10.53, 42.78], [-0.06, 0.53, 42.78], [4.69, 1.95, 42.63], [1.31, 12.7, 41.62], [6.06, 11.29, 41.47], [3.32, 14.11, 41.47], [1.31, 1.95, 40.09], [4.69, 12.7, 40.09], [6.06, 14.11, 38.71], [3.32, 11.29, 38.71], [1.31, 12.7, 38.56], [4.69, 9.12, 37.55], [2.68, 0.54, 37.4], [-0.06, 10.53, 37.4], [4.69, 12.7, 36.02], [1.31, 1.95, 36.02], [2.62, 10.53, 34.58], [0.05, 0.44, 34.63], [4.69, 1.64, 34.16], [1.42, 12.8, 33.81], [6.27, 11.29, 32.89], [3.47, 13.9, 32.84], [1.52, 2.32, 32.03], [4.84, 12.52, 31.34], [6.62, 0.14, 30.85], [3.39, 10.33, 30.76], [1.39, 11.92, 31.15]], "largest_force_eV_per_A": 0.07}, "notes_on_the_results": {"warnings": ["The joined cell has rearranged, moving an atom of S in Ag₂BaSnS₄ by 2.1 Å, and another search could end elsewhere.", "The crystals have begun to react or mix, and the values include that. These atoms have lost at least half of their shortest bonds to their own crystal, and are bonded to the other: 1 S of Ag₂BaSnS₄ (from Ag to As)."]}, "run_times": ["structure search with the learned potential PET-MAD and D3 (264 atoms): 741 s on 16 vCPUs (AMD EPYC).", "r²SCAN+rVV10 potentials and edges of a bulk crystal in our DFT code, 2 runs (2 to 8 atoms): 4 to 7 s each on 16 vCPUs (AMD EPYC).", "HSE06 band edges of a bulk crystal in our DFT code, 2 runs (2 to 8 atoms): 8 to 9 s each on 16 vCPUs (AMD EPYC, Intel Xeon).", "r²SCAN+rVV10 relaxation of a slab in our DFT code, 3 runs (96 to 264 atoms): 115 to 2,050 s each on 16 vCPUs (AMD EPYC, Intel Xeon).", "r²SCAN+rVV10 single point of a slab in our DFT code, 3 runs (96 to 264 atoms): 105 to 636 s each on 16 vCPUs (AMD EPYC, Intel Xeon)."]}